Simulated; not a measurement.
{"material": "Fd-3m La₂Zr₂O₇(110) on P-3m1 GeSb₄Te₇(0001)", "family": "junctions of semiconductors and insulators", "design": {"substrate": "GeSb4Te7", "film": "La2Zr2O7", "fit": 1}, "method": "Our DFT code. r²SCAN+rVV10 with PAW at 480 eV and a dipole correction, on two stoichiometric slabs that meet at one interface, in vacuum. A metal's slab is about 12 Å thick, and another's about 18 to 22 Å, or less in the densest crystals. The learned potential PET-MAD, with D3, thins the strained film, relaxes each slab's far face, and searches the placings of a few stored endings. It moves a magnetic metal, and some other magnets, only as a whole, and those thin as a usual metal does. For up to three pairs of endings, DFT then relaxes up to 6 Å on each side of the interface, with the rest of the film rigid, and the same atoms of each slab alone. The values are those of the pair with the highest work of separation less the cost of its two cuts, which is the potential's less what the bare slabs gain in DFT. Band edges are the unstrained bulk crystals' in HSE06, plus spin–orbit shifts from r²SCAN in VASP where an element is as heavy as Cu (in a magnet, only with Se, Br, Te or I). They are lined up by the atoms' potentials in each slab's middle, and followed to the interface along any field there. Where a metal's carriers enter r²SCAN's own bands, they are read just behind the relaxed atoms. The crystals were relaxed once beforehand in VASP's r²SCAN+rVV10, and PET-MAD ranked their faces.", "check_against_measurements": {"summary": "The valence offsets were compared with published measurements on 103 pairs, whatever face was measured, and the conduction offsets on 40, many of them derived from measured gaps. They were 0.91 and 0.93 eV off (root mean square). Half of the valence offsets were within 0.38 eV, but 19 missed by over 1 eV, and the worst by 3.9 eV. Sorted afterwards, those with a face that is said to be made neutral by a partly filled plane, or with a warning of a field, did no better than predicting no change, and those with a gap of over 6 eV were about 1.2 eV off. The work and the dipole are unchecked. About a fifth of the library was added after this comparison: most of its magnets, ordered alloys and semimetals, every crystal of over 24 atoms, and those with Pr, Nd or a noble gas.", "properties": {"valence offset": {"bar": "missed, with a mean error in a change of 0.92 eV, against a bar of 0.35 and 1.76 for predicting no change", "least_change_taken_as_resolved": "0.95 eV"}, "conduction offset": {"bar": "missed, with a mean error in a change of 0.70 eV, against a bar of 0.35 and 1.42 for predicting no change", "least_change_taken_as_resolved": "0.95 eV"}}}, "known_limit": "Our DFT code often warns that a k-mesh, which is shifted off Γ, lacks the crystal's symmetry. For 107 bulk crystals with that warning, the HSE06 gaps were within 0.1 eV of VASP's. Its effect on the slabs is untested.", "no_result": "The band edges of bulk GeSb₄Te₇ couldn't be calculated, so no DFT was run on the interface. The electrons did not reach self-consistency.", "run_times": ["r²SCAN+rVV10 potentials and edges of a bulk crystal in our DFT code, 2 runs (12 to 22 atoms): 9 to 17 s each on 16 vCPUs (AMD EPYC).", "HSE06 band edges of a bulk crystal in our DFT code (12 atoms): 36 s on 16 vCPUs (AMD EPYC).", "HSE06 band edges of a bulk crystal in our DFT code (22 atoms): 13 s on 60 vCPUs (AMD EPYC).", "structure search with the learned potential PET-MAD and D3 (340 atoms): 776 s on 16 vCPUs (Intel Xeon)."]}